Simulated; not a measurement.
{"series": "Adsorption of compounds of V on hydroxylated α-Al₂O₃(0001), with 15.3 bridging OH per nm²", "what_changes": "the ligands", "about": "These values are gathered from the members' own records, and the series may have further members that aren't given here. A pair of members is compared in the methods that have both. The methods disagree on it if two put it in opposite orders, each by more than any stated margin, and it's otherwise too close to tell if one is within that margin. Signs are counted likewise. A percentage is null where the mean size is within the margin. Agreement between methods doesn't show that they're right.", "quantities": [{"quantity": "adsorption energy, in eV", "methods_and_checks": ["Plane-wave PAW DFT, with one adsorbate in a periodic slab's cell. A learned potential proposed the poses, r²SCAN+rVV10 relaxed the best, and the other functionals took its lowest structure, which they relaxed again on metals and left as it was elsewhere, so another form may be lower in them. Each value is for the lowest structure found in which the adsorbate stays whole, counted from the clean slab and the free adsorbate, and is negative for binding. A member that reacted in every start, or in effect in its lowest structure, is missing. Reactions weren't searched for and no barrier was calculated, so a member with no remark on a lower product may be only metastable too. Members can also differ in their cell, as each one's coverage shows, and unlike surfaces in their slab's thickness and in how fully they're ended."], "members": [{"member": "VOCl3", "note": "0.7 per nm²; V bonded to the surface's O at 1.71 Å, hydrogen-bonded, with 1 O–H bond of the slab opened; its class is unchecked against measurements", "r²SCAN+rVV10": -0.97, "rev-vdW-DF2": -0.88, "RPBE-D3": -0.88, "HSE06-D3": -1.14, "ωB97M-V": -0.87}, {"member": "VCl4", "note": "0.7 per nm²; V bonded to the surface's O at 1.67 Å, hydrogen-bonded, with 1 Al–O and 1 O–H bonds of the slab opened; its class is unchecked against measurements", "r²SCAN+rVV10": -1.78, "rev-vdW-DF2": -1.62, "RPBE-D3": -1.66, "HSE06-D3": -2.07, "ωB97M-V": -1.85}, {"member": "VCp2", "note": "0.7 per nm²; no bond to the surface; its class is unchecked against measurements", "r²SCAN+rVV10": -0.78, "rev-vdW-DF2": -0.67, "RPBE-D3": -0.84, "HSE06-D3": -0.89, "ωB97M-V": -0.84}, {"member": "VO(OiPr)3", "note": "0.7 per nm²; V partly bonded to the surface's O at 2.77 Å, hydrogen-bonded; its class is unchecked against measurements", "r²SCAN+rVV10": -1.56, "rev-vdW-DF2": -1.36, "RPBE-D3": -1.58, "HSE06-D3": -1.69, "ωB97M-V": -1.66}, {"member": "V(NMe2)4", "note": "0.7 per nm²; hydrogen-bonded; its class is unchecked against measurements", "r²SCAN+rVV10": -0.81, "rev-vdW-DF2": -0.66, "RPBE-D3": -0.85, "HSE06-D3": -0.88, "ωB97M-V": -0.86}, {"member": "V(NEtMe)4", "note": "0.7 per nm²; no bond to the surface; its class is unchecked against measurements", "r²SCAN+rVV10": -0.98, "rev-vdW-DF2": -0.83, "RPBE-D3": -1.07, "HSE06-D3": -1.1, "ωB97M-V": -1.07}], "agreement": {"margin": 0.05, "all methods": {"on_each_member's_sign": {"agree": 6, "disagree": 0}, "on_each_pair's_order": {"agree": 11, "disagree": 0, "too_close_to_tell": 4}}, "rev-vdW-DF2 against r²SCAN+rVV10": {"on_each_member's_sign": {"agree": 6, "disagree": 0}, "on_each_pair's_order": {"agree": 13, "disagree": 0, "too_close_to_tell": 2}, "mean_difference": 0.143, "mean_absolute_difference_as_percent_of_the_mean_size": 12.5, "mean_absolute_difference_in_changes_between_members_as_percent_of_their_mean_size": 9.6}, "RPBE-D3 against r²SCAN+rVV10": {"on_each_member's_sign": {"agree": 6, "disagree": 0}, "on_each_pair's_order": {"agree": 11, "disagree": 0, "too_close_to_tell": 4}, "mean_difference": 0.0, "mean_absolute_difference_as_percent_of_the_mean_size": 6.1, "mean_absolute_difference_in_changes_between_members_as_percent_of_their_mean_size": 20.9}, "HSE06-D3 against r²SCAN+rVV10": {"on_each_member's_sign": {"agree": 6, "disagree": 0}, "on_each_pair's_order": {"agree": 13, "disagree": 0, "too_close_to_tell": 2}, "mean_difference": -0.148, "mean_absolute_difference_as_percent_of_the_mean_size": 12.9, "mean_absolute_difference_in_changes_between_members_as_percent_of_their_mean_size": 17.8}, "ωB97M-V against r²SCAN+rVV10": {"on_each_member's_sign": {"agree": 6, "disagree": 0}, "on_each_pair's_order": {"agree": 11, "disagree": 0, "too_close_to_tell": 4}, "mean_difference": -0.045, "mean_absolute_difference_as_percent_of_the_mean_size": 6.8, "mean_absolute_difference_in_changes_between_members_as_percent_of_their_mean_size": 15.6}}}]}